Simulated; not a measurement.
{"material": "amorphous Si₄₉Ta₄₅Al₆ oxide", "family": "silicate, aluminate and oxynitride glasses", "design": {"Al": 6, "Mg": 0, "Sr": 0, "La": 0, "Y": 0, "Sc": 0, "Ta": 45, "Ti": 0, "nitrogen": 0}, "nominal_atomic_percent": {"Si": 15.34, "Ta": 14.09, "Al": 1.88, "O": 68.7}, "method": "One small cell of this glass, which a learned potential quenched from the melt. r²SCAN in the DFT code relaxed the atoms without spin, in a cell whose volume the potential had set, and HSE06 was run on the result. A gap lies between a cell's highest filled and lowest empty levels at Γ, so tail and defect states count. The formation energy is from the elements' crystals and O₂ and N₂ molecules, with no correction. The quench is many orders of magnitude faster than any real melt's, and the glass has no hydrogen or pores, so a deposited film may be denser or lighter. This composition may crystallise or unmix when it is really melted.", "check_against_measurements": "None of these values has been checked against measurements.", "atoms_in_the_cell": {"Al": 2, "O": 57, "Si": 12, "Ta": 12}, "shows_crystalline_order": false, "formation_energy_ev_per_atom": -2.939, "r2scan_gap_ev": 3.63, "hse06_gap_ev": 4.753, "relaxation": {"converged": true, "steps": 8, "energy_change_ev": -0.27, "largest_force_left_ev_per_angstrom": 0.033}, "structure_from_the_learned_potential": {"cubic_cell_side_angstrom": 10.914, "positions_angstrom": {"Al": [[0.689, 7.508, 7.637], [4.973, 2.205, 9.604]], "O": [[9.23, 6.835, 4.718], [5.487, 7.828, 4.979], [5.609, 0.724, 2.044], [7.837, 1.605, 1.289], [6.162, 0.105, 6.657], [3.48, 2.402, 10.442], [6.003, 0.972, 10.343], [2.403, 8.123, 1.756], [7.005, 5.681, 4.181], [7.305, 9.938, 0.86], [2.358, 7.825, 8.149], [3.081, 10.751, 2.494], [10.698, 8.993, 7.907], [4.576, 5.639, 7.911], [0.257, 5.91, 1.491], [0.54, 5.446, 4.036], [4.932, 4.059, 5.906], [2.938, 8.545, 4.452], [2.379, 4.364, 7.133], [3.474, 6.192, 5.564], [7.069, 3.153, 3.922], [4.221, 8.465, 10.538], [0.003, 2.116, 5.207], [7.555, 8.435, 3.101], [1.69, 3.741, 1.063], [9.798, 3.506, 2.49], [4.411, 5.89, 0.509], [6.445, 7.354, 0.997], [5.0, 9.155, 2.431], [10.693, 3.595, 7.405], [2.725, 1.618, 5.664], [10.169, 10.539, 9.953], [1.334, 3.581, 9.433], [0.643, 7.336, 5.921], [7.803, 9.076, 5.813], [8.306, 10.228, 8.063], [8.158, 3.455, 6.385], [4.186, 6.628, 3.059], [10.38, 0.835, 7.742], [0.505, 5.918, 8.338], [2.455, 10.232, 9.715], [0.297, 8.033, 3.397], [0.545, 9.899, 1.697], [4.649, 1.931, 7.864], [1.622, 2.816, 3.499], [1.154, 0.091, 4.233], [1.118, 1.393, 0.11], [0.652, 8.338, 10.59], [5.783, 3.762, 9.99], [9.123, 7.974, 1.12], [4.744, 0.218, 4.492], [6.713, 6.299, 9.304], [6.833, 6.163, 6.651], [5.302, 8.141, 8.001], [8.527, 0.785, 5.864], [7.313, 4.578, 1.236], [3.62, 10.239, 7.313]], "Si": [[3.767, 5.021, 6.635], [4.026, 7.301, 4.525], [9.901, 10.29, 8.356], [5.885, 6.63, 7.929], [6.658, 0.523, 0.807], [7.574, 8.446, 1.465], [7.668, 10.508, 6.581], [10.846, 6.885, 4.598], [1.965, 2.776, 10.675], [1.013, 4.431, 8.092], [1.471, 1.66, 4.647], [4.663, 10.689, 2.943]], "Ta": [[7.394, 7.573, 4.737], [6.085, 5.361, 10.835], [3.634, 8.92, 8.748], [4.265, 7.682, 1.392], [7.949, 3.173, 2.288], [0.93, 10.428, 10.771], [1.825, 9.529, 3.261], [0.664, 4.221, 2.565], [4.36, 0.75, 6.416], [6.768, 4.389, 5.497], [0.085, 7.751, 1.322], [9.712, 2.187, 6.583]]}}, "structure_relaxed_by_dft": {"cubic_cell_side_angstrom": 10.914, "positions_angstrom": {"Al": [[0.706, 7.501, 7.643], [4.979, 2.212, 9.629]], "O": [[9.279, 6.951, 4.784], [5.51, 7.826, 4.903], [5.561, 0.698, 2.041], [7.768, 1.646, 1.304], [6.08, 0.029, 6.749], [3.519, 2.384, 10.528], [6.003, 0.948, 10.333], [2.403, 8.121, 1.726], [7.107, 5.696, 4.157], [7.307, 9.944, 0.87], [2.387, 7.8, 8.192], [3.056, 10.723, 2.462], [10.675, 8.956, 7.908], [4.568, 5.621, 7.908], [0.271, 5.908, 1.484], [0.501, 5.449, 4.044], [4.981, 4.082, 5.9], [2.966, 8.537, 4.382], [2.392, 4.372, 7.093], [3.497, 6.205, 5.545], [7.084, 3.142, 3.894], [4.195, 8.444, 10.511], [10.852, 2.054, 5.197], [7.584, 8.45, 3.093], [1.707, 3.755, 1.086], [9.826, 3.503, 2.461], [4.43, 5.877, 0.468], [6.485, 7.337, 0.969], [4.98, 9.133, 2.399], [10.763, 3.52, 7.45], [2.698, 1.648, 5.692], [10.174, 10.54, 9.949], [1.434, 3.625, 9.447], [0.733, 7.338, 5.918], [7.778, 9.125, 5.808], [8.289, 10.196, 8.098], [8.203, 3.536, 6.35], [4.179, 6.592, 3.016], [10.373, 0.794, 7.722], [0.507, 5.902, 8.314], [2.416, 10.216, 9.703], [0.331, 8.02, 3.386], [0.54, 9.877, 1.696], [4.612, 1.907, 7.901], [1.554, 2.798, 3.517], [1.188, 0.079, 4.271], [1.136, 1.412, 0.081], [0.656, 8.346, 10.588], [5.797, 3.777, 10.024], [9.133, 8.003, 1.115], [4.69, 0.165, 4.497], [6.68, 6.313, 9.282], [6.806, 6.166, 6.626], [5.267, 8.129, 7.959], [8.412, 0.85, 5.999], [7.313, 4.597, 1.276], [3.524, 10.253, 7.283]], "Si": [[3.78, 5.029, 6.616], [4.052, 7.281, 4.473], [9.889, 10.259, 8.358], [5.856, 6.624, 7.907], [6.617, 0.509, 0.819], [7.581, 8.443, 1.455], [7.609, 10.51, 6.647], [10.887, 6.915, 4.613], [2.006, 2.792, 10.702], [1.057, 4.423, 8.092], [1.452, 1.656, 4.678], [4.629, 10.657, 2.948]], "Ta": [[7.432, 7.612, 4.743], [6.11, 5.391, 10.829], [3.636, 8.935, 8.74], [4.234, 7.678, 1.373], [7.967, 3.204, 2.282], [0.926, 10.45, 10.772], [1.812, 9.532, 3.258], [0.659, 4.239, 2.567], [4.328, 0.749, 6.445], [6.812, 4.432, 5.47], [0.096, 7.753, 1.301], [9.708, 2.185, 6.613]]}}, "run_times": ["a learned potential's quench at 7 K/ps in LAMMPS, 4 melts to a run, 4 runs (399 to 403 atoms): 3,568 to 4,491 s each on 4 vCPUs (AMD EPYC).", "a learned potential's quench of 6 small cells in LAMMPS (77 atoms): 197 s on 4 vCPUs (AMD EPYC).", "r²SCAN relaxation, 6 runs (77 to 83 atoms): 35 to 134 s each on 16 vCPUs (AMD EPYC, Intel Xeon).", "r²SCAN single point, 6 runs (77 to 83 atoms): 6 to 22 s each on 16 vCPUs (AMD EPYC, Intel Xeon).", "HSE06 single point, 6 runs (77 to 83 atoms): 12 to 58 s each on 16 vCPUs (AMD EPYC, Intel Xeon)."]}